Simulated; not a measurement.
{"material": "P-3m1 CaMg₂As₂(0001) on R-3m NaTmS₂(0001)", "family": "junctions of semiconductors and insulators", "design": {"substrate": "NaTmS2", "film": "CaMg2As2", "fit": 1}, "method": "One abrupt interface between two stoichiometric slabs in vacuum, at 0 K, with the film strained to the substrate. Indices are on the axes of each space group's standard setting. Each crystal was relaxed beforehand in r²SCAN+rVV10 in VASP. The learned potential PET-MAD ranked its faces and endings, and with D3 chose the arrangement, and but for magnetic metals and some other magnets set the film's thinning and inner displacements and each slab's far face, which DFT holds as they are. r²SCAN+rVV10 in our DFT code (PAW, 480 eV, dipole correction) relaxed up to 6 Å on each side of the interface, and the same atoms of each slab alone, for up to three pairs of endings. The values are those of the pair with the highest work of separation less the cost of its two cuts, which is the potential's less what the bare slabs gain in DFT. Band edges are those of the unstrained bulk crystals in HSE06, plus any spin–orbit shift from r²SCAN in VASP, lined up by the atoms' potentials in each slab's middle, and followed to the interface along any field there.", "check_against_measurements": {"summary": "The valence offsets were compared with published measurements on 103 pairs, whatever face was measured, and the conduction offsets on 40, many of them derived from measured gaps. They were 0.91 and 0.93 eV off (root mean square). Half of the valence offsets were within 0.38 eV, but 19 missed by over 1 eV, and the worst by 3.9 eV. Sorted afterwards, those with a face that is said to be made neutral by a partly filled plane, or with a warning of a field, did no better than predicting no change, and those with a gap of over 6 eV were about 1.2 eV off. The work and the dipole are unchecked. About a fifth of the library was added after this comparison: most of its magnets, ordered alloys and semimetals, every crystal of over 24 atoms, and those with Pr, Nd or a noble gas.", "properties": {"valence offset": {"bar": "missed, with a mean error in a change of 0.92 eV, against a bar of 0.35 and 1.76 for predicting no change", "least_change_taken_as_resolved": "0.95 eV"}, "conduction offset": {"bar": "missed, with a mean error in a change of 0.70 eV, against a bar of 0.35 and 1.42 for predicting no change", "least_change_taken_as_resolved": "0.95 eV"}}}, "known_limit": "Where our DFT code holds a lanthanide's 4f shell in the core, it uses pslibrary's PAW files with an added f projector. That projector was set by agreement with VASP, so a repeat in VASP isn't wholly independent.", "warnings": ["The 4f electrons of Tm are held in the core, as for a trivalent atom, by pslibrary's PAW files with an added f projector that was set by agreement with VASP.", "Nothing tests how far the two crystals would react in time, or whether this interface could be grown. Other faces, endings or oxygen contents can give very different values."], "caution": "Some of these results are doubtful; see the notes after them.", "substrate": {"formula": "NaTmS2", "space_group": "R-3m", "lattice_lengths_A": [3.896, 3.896, 19.649], "face": "(0001)", "cells_in_the_ending": 2, "outer_planes_before_relaxing": "Na, S₂ at 1.8 Å", "on_the_relaxed_bare_face": "each element's outermost atom lies at a depth of 0.0 Å for Na, 1.4 Å for S and 2.9 Å for Tm", "hse06_gap_eV": 3.17, "r2scan_rvv10_gap_without_spin_orbit_coupling_eV": 2.67, "spin_orbit_coupling_included": true, "bare_ionisation_energy_eV": 3.58, "bare_electron_affinity_eV": 0.41}, "film": {"formula": "CaMg2As2", "space_group": "P-3m1", "lattice_lengths_A": [4.335, 4.335, 7.099], "face": "(0001)", "cells_in_the_ending": 1, "outer_planes_before_relaxing": "Mg, As at 0.8 Å, Ca at 2.6 Å", "on_the_relaxed_bare_face": "each element's outermost atom lies at a depth of 0.0 Å for Mg, 0.5 Å for As and 2.3 Å for Ca", "note": "The lattice lengths are the unstrained crystal's, and the bare levels the strained film's.", "hse06_gap_eV": 1.84, "r2scan_rvv10_gap_without_spin_orbit_coupling_eV": 1.64, "spin_orbit_coupling_included": true, "bare_ionisation_energy_eV": 4.37, "bare_electron_affinity_eV": 2.53}, "fit": "3 cells of CaMg₂As₂(0001) on 4 of NaTmS₂(0001), with [01-10] along [1-210], in 52.6 Å² and 93 atoms; the film is strained by +3.8% and +3.8% in the plane and −2.0% along its normal", "values": {"valence_offset_eV": 1.22, "conduction_offset_eV": -0.1, "work_of_separation_J_per_m2": 0.52, "shortest_distance_across_A": 2.76, "interface_dipole_eV": 2.02, "alignment": "between types I and II, as the two conduction edges are nearly level"}, "standard_errors": {}, "definitions": {"valence_offset_eV": "The film's valence edge less the substrate's.", "conduction_offset_eV": "The film's conduction edge less the substrate's.", "work_of_separation_J_per_m2": "The energy to part the interface into two relaxed slabs, with the film still strained.", "shortest_distance_across_A": "The shortest distance between an atom of the substrate and one of the film.", "interface_dipole_eV": "How far joining raises the film's levels against the substrate's, from where a common vacuum level puts them."}, "search": ["the learned potential PET-MAD, with D3's dispersion, relaxed 32 placings, and has a work of separation of 0.61 J/m² for this one", "NaTmS₂(0001) is made neutral by a partly filled outer plane, and ends, before relaxing and in 2 cells of its face, in Na, S₂ at 1.8 Å", "CaMg₂As₂ ends, before relaxing and in one cell of its face, in Mg, As at 0.8 Å, Ca at 2.6 Å", "the potential has no spin, and was given Y in place of Tm"], "other_endings": [], "bonding": "shortest distance across 2.76 Å (As–Na, the film's atom first); contacts within 1.17 times their covalent radii and 0.7 Å of both atoms' shortest: As–Na 5.7 per nm² at 2.76–3.24 Å, Mg–S 1.9 per nm² at 2.76 Å, Mg–Na 7.6 per nm² at 3.03–3.27 Å", "structure": {"cell_A": [[-7.792, 0.0, 0.0], [3.896, -6.748, 0.0], [0.0, 0.0, 53.76]], "symbols": "Na S S Tm Tm S S Na Na S S Tm Tm S S Na Na S S Tm Tm S S Na Na S S Tm Tm S S Na Na S S Tm Tm S S Na Na S S Tm Tm S S Na Mg As Ca As Mg Mg As Ca As Mg Mg As Ca As Mg Mg As Ca As Mg Mg As Ca As Mg Mg As Ca As Mg Mg As Ca As Mg Mg As Ca As Mg Mg As Ca As Mg", "substrate_atoms": 48, "positions_from_the_learned_potential_A": [[-1.97, -3.39, 7.28], [-3.9, -4.5, 8.7], [-0.0, -4.5, 8.65], [0.01, -2.24, 10.19], [-1.97, -5.63, 10.24], [-1.93, -3.36, 11.75], [-0.02, -0.01, 11.75], [0.0, -4.5, 13.53], [-3.9, -4.5, 13.53], [-1.95, -5.62, 15.32], [-0.0, -2.25, 15.32], [1.95, -3.37, 16.81], [-1.95, -3.37, 16.81], [0.0, -4.5, 18.3], [-3.9, -4.5, 18.3], [0.0, -2.25, 20.08], [-1.95, -5.62, 20.08], [-1.95, -3.37, 21.89], [1.94, -3.4, 21.86], [-3.91, -4.51, 23.42], [-0.0, -4.48, 23.43], [0.02, -2.23, 24.92], [-1.99, -5.74, 25.05], [-1.94, -3.37, 26.26], [-3.92, -0.02, 7.28], [-5.85, -1.12, 8.7], [-1.95, -1.13, 8.65], [1.96, -5.62, 10.19], [-3.92, -2.26, 10.24], [0.02, -6.74, 11.75], [1.93, -3.38, 11.75], [-1.95, -1.12, 13.53], [-5.84, -1.12, 13.53], [-3.9, -2.25, 15.32], [1.95, -5.62, 15.32], [3.9, -6.75, 16.81], [0.0, -6.75, 16.81], [-1.95, -1.12, 18.3], [-5.84, -1.12, 18.3], [1.95, -5.62, 20.08], [-3.9, -2.25, 20.08], [0.0, -6.73, 21.89], [-3.89, -6.73, 21.86], [-5.85, -1.16, 23.39], [-1.92, -1.1, 23.4], [1.93, -5.5, 25.03], [-3.88, -2.25, 24.85], [-3.65, -0.19, 26.56], [2.79, -6.55, 46.48], [1.49, -4.3, 45.95], [0.2, -6.55, 44.16], [2.79, -6.55, 42.47], [1.49, -4.3, 41.68], [2.79, -6.55, 39.78], [1.49, -4.3, 38.99], [0.19, -6.55, 37.25], [2.79, -6.55, 35.51], [1.49, -4.3, 34.73], [2.79, -6.55, 32.82], [1.49, -4.3, 32.08], [0.1, -6.38, 30.35], [2.73, -6.52, 28.62], [1.65, -4.21, 27.47], [-5.0, -2.05, 46.48], [-2.4, -6.55, 45.95], [0.2, -2.05, 44.16], [-5.0, -2.05, 42.47], [-2.4, -6.55, 41.68], [-5.0, -2.05, 39.78], [-2.4, -6.55, 38.99], [0.19, -2.05, 37.25], [-5.0, -2.05, 35.51], [-2.4, -6.55, 34.73], [-5.0, -2.05, 32.82], [-2.41, -6.55, 32.08], [0.41, -2.06, 30.31], [-5.01, -1.99, 28.54], [-2.62, -6.51, 27.59], [-1.11, -4.3, 46.48], [-2.4, -2.05, 45.95], [-3.7, -4.3, 44.16], [-1.11, -4.3, 42.47], [-2.4, -2.05, 41.68], [-1.11, -4.3, 39.78], [-2.4, -2.05, 38.99], [-3.7, -4.3, 37.25], [-1.11, -4.3, 35.51], [-2.4, -2.05, 34.73], [-1.11, -4.3, 32.82], [-2.41, -2.06, 31.95], [-3.82, -4.48, 30.34], [-1.06, -4.33, 28.66], [-2.4, -2.05, 28.93]], "relaxed_positions_A": [[-1.97, -3.39, 7.28], [-3.9, -4.5, 8.7], [-0.0, -4.5, 8.65], [0.01, -2.24, 10.19], [-1.97, -5.63, 10.24], [-1.93, -3.36, 11.75], [-0.02, -0.01, 11.75], [0.0, -4.5, 13.53], [-3.9, -4.5, 13.53], [-1.95, -5.62, 15.32], [0.0, -2.25, 15.32], [1.95, -3.37, 16.81], [-1.95, -3.37, 16.81], [0.0, -4.5, 18.3], [-3.9, -4.5, 18.3], [0.0, -2.25, 20.08], [-1.95, -5.62, 20.08], [-1.95, -3.38, 21.9], [1.94, -3.4, 21.87], [-3.91, -4.51, 23.38], [0.0, -4.48, 23.38], [0.02, -2.23, 24.83], [-1.99, -5.73, 24.97], [-1.95, -3.36, 26.2], [-3.92, -0.02, 7.28], [-5.85, -1.12, 8.7], [-1.95, -1.13, 8.65], [1.96, -5.62, 10.19], [-3.92, -2.26, 10.24], [0.02, -6.74, 11.75], [1.93, -3.38, 11.75], [-1.95, -1.12, 13.53], [-5.84, -1.12, 13.53], [-3.9, -2.25, 15.32], [1.95, -5.62, 15.32], [3.9, -6.75, 16.81], [0.0, -6.75, 16.81], [-1.95, -1.12, 18.3], [-5.84, -1.12, 18.3], [1.95, -5.62, 20.08], [-3.9, -2.25, 20.08], [-0.0, -6.73, 21.89], [-3.89, -6.73, 21.87], [-5.85, -1.16, 23.36], [-1.93, -1.11, 23.36], [1.93, -5.52, 24.93], [-3.88, -2.25, 24.77], [-3.62, -0.19, 26.52], [2.79, -6.55, 46.48], [1.49, -4.31, 45.94], [0.2, -6.55, 44.15], [2.79, -6.55, 42.47], [1.49, -4.3, 41.68], [2.79, -6.55, 39.78], [1.49, -4.3, 38.99], [0.2, -6.55, 37.25], [2.79, -6.55, 35.51], [1.49, -4.3, 34.73], [2.79, -6.55, 32.82], [1.5, -4.3, 32.08], [0.1, -6.37, 30.32], [2.73, -6.52, 28.58], [1.63, -4.21, 27.48], [-5.0, -2.05, 46.48], [-2.4, -6.55, 45.94], [0.2, -2.05, 44.15], [-5.0, -2.06, 42.47], [-2.4, -6.55, 41.68], [-5.0, -2.05, 39.78], [-2.4, -6.55, 38.99], [0.2, -2.06, 37.25], [-5.0, -2.05, 35.51], [-2.4, -6.55, 34.73], [-5.0, -2.05, 32.82], [-2.4, -6.55, 32.08], [0.43, -2.06, 30.29], [-5.01, -1.99, 28.51], [-2.61, -6.52, 27.54], [-1.1, -4.3, 46.48], [-2.4, -2.06, 45.94], [-3.7, -4.3, 44.15], [-1.1, -4.31, 42.47], [-2.4, -2.06, 41.68], [-1.1, -4.3, 39.78], [-2.4, -2.05, 38.99], [-3.7, -4.3, 37.25], [-1.1, -4.3, 35.51], [-2.4, -2.06, 34.73], [-1.1, -4.3, 32.82], [-2.4, -2.06, 31.95], [-3.81, -4.49, 30.31], [-1.05, -4.34, 28.63], [-2.39, -2.06, 28.9]], "largest_force_eV_per_A": 0.024}, "notes_on_the_results": {"warnings": ["NaTmS₂'s bare levels, and so the dipole, are those of its partly filled plane, and may be far from a real surface's. So may the line-up, where the crystals hardly bond."]}, "run_times": ["structure search with the learned potential PET-MAD and D3 (93 atoms): 122 s on 16 vCPUs (AMD EPYC).", "r²SCAN+rVV10 potentials and edges of a bulk crystal in our DFT code, 2 runs (4 to 5 atoms): 8 s each on 16 vCPUs (AMD EPYC, Intel Xeon).", "HSE06 band edges of a bulk crystal in our DFT code (4 atoms): 19 s on 16 vCPUs (AMD EPYC).", "HSE06 band edges of a bulk crystal in our DFT code (5 atoms): 8 s on 16 vCPUs (AMD EPYC).", "r²SCAN+rVV10 relaxation of a slab in our DFT code, 3 runs (45 to 93 atoms): 65 to 387 s each on 16 vCPUs (AMD EPYC).", "r²SCAN+rVV10 single point of a slab in our DFT code, 3 runs (45 to 93 atoms): 21 to 146 s each on 16 vCPUs (AMD EPYC)."]}